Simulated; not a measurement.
{"formula": "RhPd3Sn2", "space_group": "Pmc2_1", "property": "orbital make-up of the electronic states", "method": {"name": "r²SCAN, with Löwdin's projections of the states", "program": "our DFT code", "known_error": "In our tests on 61 crystals, our DFT code and VASP agreed within 0.05 eV on a centre and 1 point on a share nine times in ten, but another choice of orbitals often changes a share by 10 to 60% of itself, and typically moves a centre by 0.1 eV, or by 0.3 for an early metal's d and 0.7 for a metal's p."}, "notes": ["Our DFT code projects the states on free atoms' orbitals, made orthogonal by Löwdin's method, and our own script averages over energy, so counts and shares are approximate.", "A shell's centre is the mean energy of the middle 80% of its filled states, over all its element's atoms, and its marks are the means around their 10% and 90% points. Its count includes its share of the bonds, so a formally empty shell has one too.", "Energies are from the Fermi level, and states are counted down to −12 eV, or −17 for Sn 5s and Sn 5p. A shell may have gaps between its marks, so its centre is a mean and needn't be a level. Weight in a distant band can pull a mark far out, and the centre too.", "Densities of states are of both spins, and are converged to about 5%, except beside narrow peaks and in dips. Those at the Fermi level are averaged over about 0.1 eV, so beside a steep edge they take in its tail.", "The rest of the states lies in shells that aren't named, such as most elements' outer s, or in no orbital, as between the atoms. Most metals' empty p shells aren't projected on, so their neighbours' counts and shares take in part of that weight.", "These states are calculated without spin–orbit coupling, which would split Sn 5p."], "values": {"filled_shells": {"Pd 4d": {"electrons_per_atom": 9.4, "centre_eV": -3.24, "lower_mark_eV": -5.0, "upper_mark_eV": -1.6}, "Rh 4d": {"electrons_per_atom": 8.5, "centre_eV": -2.16, "lower_mark_eV": -4.4, "upper_mark_eV": -0.7}, "Sn 5s": {"electrons_per_atom": 1.3, "centre_eV": -8.29, "lower_mark_eV": -9.9, "upper_mark_eV": -2.7}, "Sn 5p": {"electrons_per_atom": 2.5, "centre_eV": -4.06, "lower_mark_eV": -6.3, "upper_mark_eV": -1.0}}, "states_at_the_fermi_level_per_eV_per_atom": 0.25, "mean_states_per_eV_per_atom_in_ranges_from_the_fermi_level": {"−1.5 to 0 eV": 0.69, "−0.3 to 0 eV": 0.33, "0 to 0.3 eV": 0.22, "0 to 1.5 eV": 0.33}, "shares_at_the_fermi_level_percent": {"Rh 4d": 31, "Sn 5p": 29, "Pd 4d": 28, "Sn 5s": 4, "the rest": 8}, "states_at_the_fermi_level_per_eV_per_atom_of_its_element": {"Pd 4d": 0.14, "Rh 4d": 0.47, "Sn 5s": 0.028, "Sn 5p": 0.22}}, "structure": {"cell": {"a": 4.206, "b": 8.188, "c": 5.765}, "sites": [["Pd", "2a", 0, 0.0406, 0], ["Pd", "2a", 0, 0.3126, 0.4062], ["Pd", "2b", 0.5, 0.1851, 0.7216], ["Rh", "2b", 0.5, 0.4566, 0.1167], ["Sn", "2a", 0, 0.3668, 0.861], ["Sn", "2b", 0.5, 0.1439, 0.2575]], "relaxed_in": "r²SCAN", "starting_structure": "a guess, made by putting other elements into a known structure and scaling its cell"}, "ground_state": {"method": "r²SCAN", "program": "our DFT code", "energy_above_hull_meV_per_atom": 2, "magnetic_order": "none"}, "notes_on_the_results": {"notes": ["Within 1.5 eV of the Fermi level the density of states, per eV and atom and averaged over about 0.1 eV, is highest (1.39) at the lower end of that range. Within 1.5 eV of the Fermi level it is lowest (0.21) at +0.10 eV."]}, "run_times": {"this_property": ["Our DFT code, r²SCAN single point with density of states (12 atoms, 270 k-points, 1,536-point k-mesh for the density of states): 57 s on 16 vCPUs (AMD EPYC)."]}}